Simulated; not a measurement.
{"material": "C2 BaTi₂O₅(10-1) on R-3m NaInSe₂(10-14)", "family": "junctions of semiconductors and insulators", "design": {"substrate": "NaInSe2", "film": "BaTi2O5", "fit": 1}, "method": "One abrupt interface between two stoichiometric slabs in vacuum, at 0 K, with the film strained to the substrate. Indices are on the axes of each space group's standard setting. Each crystal was relaxed beforehand in r²SCAN+rVV10 in VASP. The learned potential PET-MAD ranked its faces and endings, and with D3 chose the arrangement, and but for magnetic metals and some other magnets set the film's thinning and inner displacements and each slab's far face, which DFT holds as they are. r²SCAN+rVV10 in our DFT code (PAW, 480 eV, dipole correction) relaxed up to 6 Å on each side of the interface, and the same atoms of each slab alone, for up to three pairs of endings. The values are those of the pair with the highest work of separation less the cost of its two cuts, which is the potential's less what the bare slabs gain in DFT. Band edges are those of the unstrained bulk crystals in HSE06, plus any spin–orbit shift from r²SCAN in VASP, lined up by the atoms' potentials in each slab's middle, and followed to the interface along any field there.", "check_against_measurements": {"summary": "The valence offsets were compared with published measurements on 103 pairs, whatever face was measured, and the conduction offsets on 40, many of them derived from measured gaps. They were 0.91 and 0.93 eV off (root mean square). Half of the valence offsets were within 0.38 eV, but 19 missed by over 1 eV, and the worst by 3.9 eV. Sorted afterwards, those with a face that is said to be made neutral by a partly filled plane, or with a warning of a field, did no better than predicting no change, and those with a gap of over 6 eV were about 1.2 eV off. The work and the dipole are unchecked. About a fifth of the library was added after this comparison: most of its magnets, ordered alloys and semimetals, every crystal of over 24 atoms, and those with Pr, Nd or a noble gas.", "properties": {"valence offset": {"bar": "missed, with a mean error in a change of 0.92 eV, against a bar of 0.35 and 1.76 for predicting no change", "least_change_taken_as_resolved": "0.95 eV"}, "conduction offset": {"bar": "missed, with a mean error in a change of 0.70 eV, against a bar of 0.35 and 1.42 for predicting no change", "least_change_taken_as_resolved": "0.95 eV"}}}, "known_limit": "Our DFT code often warns that a k-mesh, which is shifted off Γ, lacks the crystal's symmetry. For 107 bulk crystals with that warning, the HSE06 gaps were within 0.1 eV of VASP's. Its effect on the slabs is untested.", "warnings": ["Nothing tests how far the two crystals would react in time, or whether this interface could be grown. Other faces, endings or oxygen contents can give very different values."], "caution": "Some of these results are doubtful; see the notes after them.", "substrate": {"formula": "NaInSe2", "space_group": "R-3m", "lattice_lengths_A": [3.979, 3.979, 20.692], "face": "(10-14)", "cells_in_the_ending": 1, "outer_planes_before_relaxing": "NaInSe₂, NaInSe₂ at 3.0 Å", "on_the_relaxed_bare_face": "each element's outermost atom lies at a depth of 0.0 Å for Se, 0.2 Å for Na and 0.5 Å for In", "hse06_gap_eV": 1.78, "r2scan_rvv10_gap_without_spin_orbit_coupling_eV": 1.46, "spin_orbit_coupling_included": true, "bare_ionisation_energy_eV": 5.6, "bare_electron_affinity_eV": 3.82}, "film": {"formula": "BaTi2O5", "space_group": "C2", "lattice_lengths_A": [16.893, 3.917, 9.405], "face": "(10-1)", "cells_in_the_ending": 1, "outer_planes_before_relaxing": "BaTiO₃, BaTiO₃ at 1.4 Å, TiO₂ at 1.7 Å, BaTi₂O₅ at 3.0 Å (the cut goes through a plane of BaTi₂O₅, and leaves it partly filled, with BaTiO₃)", "on_the_relaxed_bare_face": "each element's outermost atom lies at a depth of 0.0 Å for O, 0.2 Å for Ti and 0.7 Å for Ba", "note": "The lattice lengths are the unstrained crystal's, and the bare levels the strained film's.", "hse06_gap_eV": 3.57, "r2scan_rvv10_gap_without_spin_orbit_coupling_eV": 2.47, "spin_orbit_coupling_included": true, "bare_ionisation_energy_eV": 5.83, "bare_electron_affinity_eV": 2.26}, "fit": "1 cell of BaTi₂O₅(10-1) on 2 of NaInSe₂(10-14), with [010] along [1-210], in 66.0 Å² and 184 atoms; the film is strained by +1.6% and −4.6% in the plane and +1.0% along its normal", "values": {"valence_offset_eV": -0.92, "conduction_offset_eV": 0.87, "work_of_separation_J_per_m2": 1.07, "shortest_distance_across_A": 2.18, "interface_dipole_eV": -0.7, "alignment": "straddling (type I), with the lower conduction edge in NaInSe₂ and the higher valence edge in NaInSe₂"}, "standard_errors": {}, "definitions": {"valence_offset_eV": "The film's valence edge less the substrate's.", "conduction_offset_eV": "The film's conduction edge less the substrate's.", "work_of_separation_J_per_m2": "The energy to part the interface into two relaxed slabs, with the film still strained.", "shortest_distance_across_A": "The shortest distance between an atom of the substrate and one of the film.", "interface_dipole_eV": "How far joining raises the film's levels against the substrate's, from where a common vacuum level puts them."}, "search": ["the learned potential PET-MAD, with D3's dispersion, relaxed 48 placings of 3 pairs of endings, and has a work of separation of 1.11 J/m² for this one", "NaInSe₂ ends, before relaxing and in one cell of its face, in NaInSe₂, NaInSe₂ at 3.0 Å", "BaTi₂O₅ ends, before relaxing and in one cell of its face, in BaTiO₃, BaTiO₃ at 1.4 Å, TiO₂ at 1.7 Å, BaTi₂O₅ at 3.0 Å (the cut goes through a plane of BaTi₂O₅, and leaves it partly filled, with BaTiO₃)", "BaTi₂O₅ is chiral, and the search may have laid it in either hand"], "other_endings": ["in the same DFT with BaTi₂O₅ ending in O, BaTi₂O₄ at 1.4 Å, BaTiO₃ at 2.7 Å, TiO₂ at 3.1 Å (the cut goes through a plane of BaTi₂O₅, and leaves it partly filled, with O), which ranks 0.07 J/m² behind: valence offset −1.35 eV, conduction offset +0.44 eV, dipole +0.54 eV and work of separation 0.83 J/m², with a bare ionisation energy of 7.50 eV for BaTi₂O₅ and O–Na nearest across (its joined cell's furthest atom, of Na, moved 1.00 Å)", "in the same DFT with BaTi₂O₅ ending in TiO₂, BaTi₂O₅ at 1.5 Å, BaTiO₃ at 2.8 Å (the cut goes through a plane of BaTi₂O₅, and leaves it partly filled, with TiO₂), which ranks 0.27 J/m² behind: valence offset −2.06 eV, conduction offset −0.27 eV, dipole −0.65 eV and work of separation 0.80 J/m², with a bare ionisation energy of 7.01 eV for BaTi₂O₅ and O–In nearest across (its joined cell's furthest atom, of Na, moved 1.78 Å; less sure, for a rearranged joined cell)"], "bonding": "shortest distance across 2.18 Å (O–In, the film's atom first); contacts within 1.17 times their covalent radii and 0.7 Å of both atoms' shortest: O–In 3.0 per nm² at 2.18–2.43 Å, O–Na 1.5 per nm² at 2.26 Å, Ti–Se 1.5 per nm² at 2.64 Å, Ba–Se 3.0 per nm² at 3.38–3.41 Å, Ba–Na 1.5 per nm² at 3.77 Å", "structure": {"cell_A": [[3.979, 0.0, 0.0], [0.0, 16.576, 0.0], [0.0, 0.0, 60.48]], "symbols": "Se Na In Se Se Na In Se Se Na In Se Se Na In Se Se Na In Se Se Na In Se Se Na In Se Se Na In Se Se Na In Se Se Na In Se Se Na In Se Se Na In Se Se Na In Se Se Na In Se Se Na In Se Se Na In Se Ti O O O O Ti O Ti O O Ba O Ti O Ba O O Ti O Ba O O Ti O Ti O O O O Ti O Ti O O Ba O Ti O Ba O O Ti O Ba O O Ti O Ti O O O O Ti O Ti O O Ba O Ti O Ba O O Ti O Ba O O Ti O Ti O O O O Ti O Ti O O Ba O Ti O Ba O O Ti O Ba O O Ti O Ti O O O O Ti O Ti O O Ba O Ti O Ba O O Ti O Ba O O Ti O", "substrate_atoms": 64, "positions_from_the_learned_potential_A": [[0.01, 5.41, 7.64], [2.0, 3.14, 7.85], [1.99, 7.16, 8.14], [3.98, 0.83, 7.97], [1.99, 7.31, 10.79], [0.0, 5.08, 10.67], [0.0, 0.97, 10.73], [1.99, 2.87, 10.84], [0.0, 0.95, 13.52], [1.99, 7.02, 13.62], [1.99, 2.88, 13.62], [3.98, 4.8, 13.72], [1.99, 2.87, 16.39], [0.0, 0.64, 16.49], [0.0, 4.79, 16.49], [1.99, 6.71, 16.59], [0.0, 4.78, 19.26], [1.99, 2.56, 19.36], [1.99, 6.7, 19.36], [3.98, 0.34, 19.45], [1.99, 6.69, 22.12], [0.0, 4.47, 22.22], [0.0, 0.32, 22.22], [1.99, 2.25, 22.32], [0.0, 0.3, 24.95], [1.99, 6.3, 25.19], [1.99, 2.24, 25.05], [3.98, 4.18, 25.16], [1.99, 2.13, 27.69], [3.98, 0.13, 28.38], [3.98, 3.96, 27.94], [1.98, 5.98, 28.17], [0.01, 13.7, 7.64], [2.0, 11.42, 7.85], [1.99, 15.44, 8.14], [3.98, 9.11, 7.97], [1.99, 15.6, 10.79], [0.0, 13.37, 10.67], [0.0, 9.25, 10.73], [1.99, 11.15, 10.84], [0.0, 9.24, 13.52], [1.99, 15.31, 13.62], [1.99, 11.17, 13.62], [3.98, 13.09, 13.72], [1.99, 11.15, 16.39], [0.0, 8.93, 16.49], [0.0, 13.08, 16.49], [1.99, 15.0, 16.59], [0.0, 13.06, 19.26], [1.99, 10.84, 19.36], [1.99, 14.99, 19.36], [3.98, 8.62, 19.45], [1.99, 14.97, 22.12], [-0.0, 12.75, 22.22], [-0.0, 8.61, 22.22], [1.99, 10.53, 22.32], [3.98, 8.68, 25.02], [1.99, 14.79, 25.23], [1.99, 10.57, 25.02], [0.0, 12.48, 25.21], [1.99, 10.56, 27.95], [3.98, 8.22, 27.85], [3.98, 12.62, 27.91], [1.99, 14.32, 28.39], [3.92, 10.05, 52.4], [2.11, 10.06, 52.84], [2.02, 15.62, 52.6], [0.01, 11.26, 51.18], [0.1, 0.91, 51.69], [1.84, 0.46, 51.42], [0.02, 5.85, 51.52], [2.01, 14.31, 51.34], [3.97, 14.01, 51.3], [0.02, 8.64, 51.25], [3.96, 3.43, 50.93], [1.92, 15.69, 50.14], [0.02, 7.03, 50.33], [1.99, 12.84, 49.99], [1.97, 9.92, 49.69], [2.03, 1.74, 49.89], [2.0, 7.09, 49.8], [3.98, 12.84, 49.67], [1.99, 4.33, 49.56], [3.92, 16.53, 48.5], [0.03, 11.41, 48.41], [0.01, 6.03, 48.46], [2.04, 5.71, 48.4], [3.96, 14.0, 48.38], [1.85, 2.86, 48.25], [0.05, 2.78, 48.27], [0.0, 8.71, 48.19], [1.99, 4.41, 46.98], [2.03, 10.32, 46.94], [3.83, 10.27, 46.92], [1.98, 15.72, 46.91], [0.03, 7.48, 46.86], [2.01, 7.09, 46.83], [2.02, 1.73, 46.73], [1.95, 13.12, 46.68], [0.0, 8.76, 45.63], [2.0, 0.25, 45.61], [0.01, 5.96, 45.47], [3.97, 3.12, 45.36], [0.02, 11.41, 45.36], [0.01, 0.29, 45.25], [2.0, 6.0, 45.12], [3.98, 14.05, 45.09], [1.95, 9.69, 44.04], [2.02, 4.51, 44.0], [2.01, 15.73, 43.89], [0.04, 15.34, 43.87], [1.98, 7.1, 43.81], [3.83, 12.54, 43.81], [2.03, 12.5, 43.79], [1.99, 1.83, 43.74], [3.98, 14.14, 42.48], [0.04, 3.47, 42.44], [1.84, 3.43, 42.42], [3.97, 8.87, 42.41], [2.02, 0.63, 42.36], [0.02, 0.24, 42.33], [0.03, 11.46, 42.24], [3.94, 6.28, 42.19], [1.99, 1.92, 41.13], [0.01, 9.98, 41.11], [2.0, 15.69, 40.98], [1.98, 12.85, 40.87], [2.01, 4.56, 40.87], [2.0, 10.02, 40.75], [0.01, 15.73, 40.62], [1.99, 7.21, 40.6], [3.94, 2.85, 39.55], [0.03, 14.24, 39.5], [0.02, 8.88, 39.4], [2.03, 8.49, 39.37], [3.97, 0.26, 39.32], [1.84, 5.7, 39.31], [0.04, 5.65, 39.29], [0.0, 11.56, 39.24], [1.99, 7.29, 37.99], [2.03, 13.2, 37.94], [3.83, 13.16, 37.93], [1.98, 2.02, 37.92], [0.03, 10.36, 37.86], [2.01, 9.97, 37.84], [2.02, 4.61, 37.74], [1.95, 16.01, 37.69], [0.0, 11.65, 36.64], [2.0, 3.13, 36.61], [0.01, 8.84, 36.48], [3.97, 6.01, 36.37], [0.02, 14.29, 36.37], [0.01, 3.17, 36.26], [2.0, 8.88, 36.12], [3.98, 0.36, 36.1], [1.95, 12.55, 35.11], [2.01, 7.34, 35.17], [2.0, 2.0, 34.89], [0.04, 1.69, 34.87], [1.99, 9.98, 34.79], [3.82, 15.46, 34.83], [2.04, 15.33, 34.78], [2.0, 4.62, 34.79], [0.0, 0.4, 33.57], [0.03, 6.34, 33.61], [1.87, 6.34, 33.55], [3.97, 11.75, 33.38], [2.03, 3.49, 33.33], [0.01, 3.07, 33.26], [0.02, 14.41, 33.12], [3.96, 9.18, 33.06], [1.98, 4.87, 32.19], [3.98, 12.91, 32.14], [2.0, 2.14, 31.82], [1.98, 16.03, 31.93], [2.0, 7.5, 32.17], [1.99, 12.99, 31.7], [0.01, 2.23, 31.29], [1.98, 10.18, 31.31], [3.95, 6.0, 30.91], [0.01, 0.61, 30.58], [0.0, 12.0, 30.26], [1.99, 11.56, 30.38], [0.0, 3.52, 30.07]], "relaxed_positions_A": [[0.01, 5.41, 7.64], [2.0, 3.14, 7.85], [1.99, 7.16, 8.14], [3.98, 0.83, 7.97], [1.99, 7.31, 10.79], [0.0, 5.08, 10.67], [0.0, 0.97, 10.73], [1.99, 2.87, 10.84], [0.0, 0.95, 13.52], [1.99, 7.02, 13.62], [1.99, 2.88, 13.62], [3.98, 4.8, 13.72], [1.99, 2.87, 16.39], [0.0, 0.64, 16.49], [0.0, 4.79, 16.49], [1.99, 6.71, 16.59], [0.0, 4.78, 19.26], [1.99, 2.56, 19.36], [1.99, 6.7, 19.36], [3.98, 0.34, 19.45], [1.99, 6.69, 22.12], [0.0, 4.47, 22.22], [0.0, 0.32, 22.22], [1.99, 2.25, 22.32], [-0.0, 0.29, 24.96], [1.99, 6.28, 25.2], [1.99, 2.22, 25.07], [3.98, 4.16, 25.17], [1.99, 2.12, 27.73], [3.98, 0.11, 28.4], [3.98, 3.94, 27.96], [1.98, 5.97, 28.17], [0.01, 13.7, 7.64], [2.0, 11.42, 7.85], [1.99, 15.44, 8.14], [3.98, 9.11, 7.97], [1.99, 15.6, 10.79], [0.0, 13.37, 10.67], [0.0, 9.25, 10.73], [1.99, 11.15, 10.84], [0.0, 9.24, 13.52], [1.99, 15.31, 13.62], [1.99, 11.17, 13.62], [3.98, 13.09, 13.72], [1.99, 11.15, 16.39], [0.0, 8.93, 16.49], [0.0, 13.08, 16.49], [1.99, 15.0, 16.59], [0.0, 13.06, 19.26], [1.99, 10.84, 19.36], [1.99, 14.99, 19.36], [3.98, 8.62, 19.45], [1.99, 14.97, 22.12], [0.0, 12.75, 22.22], [0.0, 8.61, 22.22], [1.99, 10.53, 22.32], [3.98, 8.66, 25.03], [1.99, 14.78, 25.24], [1.99, 10.55, 25.03], [-0.0, 12.46, 25.2], [1.99, 10.53, 27.97], [3.98, 8.2, 27.85], [3.98, 12.58, 27.9], [1.99, 14.29, 28.35], [3.92, 10.05, 52.43], [2.11, 10.05, 52.86], [2.02, 15.61, 52.62], [0.01, 11.25, 51.2], [0.1, 0.9, 51.72], [1.84, 0.45, 51.44], [0.02, 5.84, 51.54], [2.01, 14.3, 51.36], [3.97, 14.0, 51.32], [0.02, 8.63, 51.27], [3.96, 3.42, 50.95], [1.92, 15.68, 50.16], [0.02, 7.02, 50.36], [1.99, 12.84, 50.02], [1.97, 9.92, 49.72], [2.03, 1.73, 49.92], [2.01, 7.08, 49.83], [3.98, 12.84, 49.7], [1.99, 4.32, 49.59], [3.93, 16.52, 48.52], [0.03, 11.4, 48.43], [0.01, 6.02, 48.48], [2.04, 5.7, 48.42], [3.96, 13.99, 48.4], [1.85, 2.85, 48.27], [0.05, 2.77, 48.3], [0.0, 8.7, 48.21], [1.99, 4.4, 47.0], [2.03, 10.31, 46.96], [3.83, 10.27, 46.94], [1.98, 15.71, 46.93], [0.03, 7.47, 46.88], [2.01, 7.08, 46.85], [2.02, 1.72, 46.75], [1.95, 13.12, 46.71], [0.0, 8.76, 45.65], [2.0, 0.24, 45.63], [0.01, 5.95, 45.49], [3.97, 3.12, 45.38], [0.02, 11.4, 45.38], [0.01, 0.28, 45.27], [2.0, 5.99, 45.14], [3.98, 14.05, 45.11], [1.95, 9.69, 44.06], [2.02, 4.5, 44.02], [2.01, 15.72, 43.91], [0.04, 15.34, 43.89], [1.98, 7.1, 43.83], [3.83, 12.54, 43.83], [2.03, 12.49, 43.81], [1.99, 1.83, 43.76], [3.98, 14.13, 42.51], [0.04, 3.47, 42.46], [1.84, 3.42, 42.44], [3.97, 8.86, 42.44], [2.02, 0.62, 42.38], [0.02, 0.24, 42.36], [0.03, 11.45, 42.26], [3.94, 6.27, 42.21], [1.99, 1.91, 41.16], [0.01, 9.97, 41.13], [2.0, 15.68, 41.0], [1.98, 12.85, 40.89], [2.01, 4.56, 40.89], [2.0, 10.01, 40.78], [0.01, 15.72, 40.64], [1.99, 7.2, 40.62], [3.94, 2.84, 39.57], [0.03, 14.23, 39.52], [0.02, 8.88, 39.42], [2.03, 8.49, 39.4], [3.97, 0.25, 39.34], [1.84, 5.69, 39.33], [0.04, 5.65, 39.31], [0.0, 11.56, 39.27], [1.99, 7.29, 38.01], [2.03, 13.19, 37.97], [3.83, 13.15, 37.95], [1.98, 2.02, 37.94], [0.03, 10.35, 37.89], [2.01, 9.97, 37.86], [2.02, 4.61, 37.76], [1.95, 16.0, 37.71], [0.0, 11.64, 36.66], [2.0, 3.12, 36.64], [0.01, 8.84, 36.5], [3.97, 6.0, 36.39], [0.02, 14.29, 36.39], [0.01, 3.16, 36.28], [2.0, 8.87, 36.15], [3.98, 0.35, 36.12], [1.96, 12.54, 35.13], [2.01, 7.33, 35.19], [2.0, 2.01, 34.9], [0.04, 1.69, 34.89], [1.99, 9.97, 34.81], [3.83, 15.46, 34.85], [2.04, 15.32, 34.79], [2.0, 4.63, 34.8], [0.01, 0.4, 33.59], [0.03, 6.36, 33.62], [1.87, 6.34, 33.57], [3.97, 11.76, 33.38], [2.02, 3.5, 33.34], [0.01, 3.06, 33.28], [0.02, 14.42, 33.12], [3.96, 9.18, 33.1], [1.99, 4.88, 32.2], [3.98, 12.92, 32.14], [2.0, 2.15, 31.85], [1.98, 16.04, 31.97], [2.0, 7.52, 32.19], [1.99, 12.99, 31.69], [0.01, 2.24, 31.31], [1.98, 10.21, 31.36], [3.95, 6.02, 30.92], [0.01, 0.62, 30.6], [-0.0, 11.99, 30.26], [1.99, 11.56, 30.4], [0.0, 3.53, 30.09]], "largest_force_eV_per_A": 0.066}, "notes_on_the_results": {"warnings": ["In the slab of BaTi₂O₅, the elements' potentials have shifted from the bulk's by amounts that differ by 0.27 eV, and their mean places its edges.", "BaTi₂O₅'s bare levels, and so the dipole, are those of its partly filled plane, and may be far from a real surface's. So may the line-up, where the crystals hardly bond."]}, "run_times": ["structure search with the learned potential PET-MAD and D3 (184 atoms): 677 s on 16 vCPUs (AMD EPYC).", "r²SCAN+rVV10 potentials and edges of a bulk crystal in our DFT code, 2 runs (4 to 24 atoms): 10 to 16 s each on 16 vCPUs (AMD EPYC).", "HSE06 band edges of a bulk crystal in our DFT code (4 atoms): 7 s on 16 vCPUs (AMD EPYC).", "HSE06 band edges of a bulk crystal in our DFT code (24 atoms): 11 s on 60 vCPUs (AMD EPYC).", "r²SCAN+rVV10 relaxation of a slab in our DFT code, 7 runs (64 to 184 atoms): 128 to 1,558 s each on 16 vCPUs (AMD EPYC, Intel Xeon).", "r²SCAN+rVV10 single point of a slab in our DFT code, 7 runs (64 to 184 atoms): 47 to 1,288 s each on 16 vCPUs (AMD EPYC, Intel Xeon)."]}